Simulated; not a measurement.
{"material": "I4₁/a CaMoO₄(001) on P4₃2₁2 ZnP₂(001)", "family": "junctions of semiconductors and insulators", "design": {"substrate": "ZnP2", "film": "CaMoO4", "fit": 1}, "method": "One abrupt interface between two stoichiometric slabs in vacuum, at 0 K, with the film strained to the substrate. Indices are on the axes of each space group's standard setting. Each crystal was relaxed beforehand in r²SCAN+rVV10 in VASP. The learned potential PET-MAD ranked its faces and endings, and with D3 chose the arrangement, and but for magnetic metals and some other magnets set the film's thinning and inner displacements and each slab's far face, which DFT holds as they are. r²SCAN+rVV10 in our DFT code (PAW, 480 eV, dipole correction) relaxed up to 6 Å on each side of the interface, and the same atoms of each slab alone, for up to three pairs of endings. The values are those of the pair with the highest work of separation less the cost of its two cuts, which is the potential's less what the bare slabs gain in DFT. Band edges are those of the unstrained bulk crystals in HSE06, plus any spin–orbit shift from r²SCAN in VASP, lined up by the atoms' potentials in each slab's middle, and followed to the interface along any field there.", "check_against_measurements": {"summary": "The valence offsets were compared with published measurements on 103 pairs, whatever face was measured, and the conduction offsets on 40, many of them derived from measured gaps. They were 0.91 and 0.93 eV off (root mean square). Half of the valence offsets were within 0.38 eV, but 19 missed by over 1 eV, and the worst by 3.9 eV. Sorted afterwards, those with a face that is said to be made neutral by a partly filled plane, or with a warning of a field, did no better than predicting no change, and those with a gap of over 6 eV were about 1.2 eV off. The work and the dipole are unchecked. About a fifth of the library was added after this comparison: most of its magnets, ordered alloys and semimetals, every crystal of over 24 atoms, and those with Pr, Nd or a noble gas.", "properties": {"valence offset": {"bar": "missed, with a mean error in a change of 0.92 eV, against a bar of 0.35 and 1.76 for predicting no change", "least_change_taken_as_resolved": "0.95 eV"}, "conduction offset": {"bar": "missed, with a mean error in a change of 0.70 eV, against a bar of 0.35 and 1.42 for predicting no change", "least_change_taken_as_resolved": "0.95 eV"}}}, "known_limit": "Our DFT code often warns that a k-mesh, which is shifted off Γ, lacks the crystal's symmetry. For 107 bulk crystals with that warning, the HSE06 gaps were within 0.1 eV of VASP's. Its effect on the slabs is untested.", "warnings": ["Nothing tests how far the two crystals would react in time, or whether this interface could be grown. Other faces, endings or oxygen contents can give very different values."], "substrate": {"formula": "ZnP2", "space_group": "P4_32_12", "lattice_lengths_A": [5.037, 5.037, 18.366], "face": "(001)", "cells_in_the_ending": 1, "outer_planes_before_relaxing": "ZnP, P₂ at 1.4 Å, ZnP at 2.7 Å", "on_the_relaxed_bare_face": "each element's outermost atom lies at a depth of 0.0 Å for P and 0.4 Å for Zn", "hse06_gap_eV": 2.12, "r2scan_rvv10_gap_without_spin_orbit_coupling_eV": 1.59, "spin_orbit_coupling_included": true, "bare_ionisation_energy_eV": 5.39, "bare_electron_affinity_eV": 3.27}, "film": {"formula": "CaMoO4", "space_group": "I4_1/a", "lattice_lengths_A": [5.209, 5.209, 11.305], "face": "(001)", "cells_in_the_ending": 1, "outer_planes_before_relaxing": "O₂, CaMo at 1.0 Å, O₂ at 1.9 Å, O₂ at 2.8 Å", "on_the_relaxed_bare_face": "each element's outermost atom lies at a depth of 0.0 Å for O, 1.0 Å for Mo and 1.0 Å for Ca", "note": "The lattice lengths are the unstrained crystal's, and the bare levels the strained film's.", "hse06_gap_eV": 4.82, "r2scan_rvv10_gap_without_spin_orbit_coupling_eV": 3.75, "spin_orbit_coupling_included": true, "bare_ionisation_energy_eV": 8.54, "bare_electron_affinity_eV": 3.72}, "fit": "1 cell of CaMoO₄(001) on 1 of ZnP₂(001), with [010] along [100], in 25.4 Å² and 66 atoms; the film is strained by −3.3% and −3.3% in the plane and +2.7% along its normal", "values": {"valence_offset_eV": -3.68, "conduction_offset_eV": -0.98, "work_of_separation_J_per_m2": 0.62, "shortest_distance_across_A": 2.11, "interface_dipole_eV": -0.53, "alignment": "staggered (type II), with the lower conduction edge in CaMoO₄ and the higher valence edge in ZnP₂"}, "standard_errors": {}, "definitions": {"valence_offset_eV": "The film's valence edge less the substrate's.", "conduction_offset_eV": "The film's conduction edge less the substrate's.", "work_of_separation_J_per_m2": "The energy to part the interface into two relaxed slabs, with the film still strained.", "shortest_distance_across_A": "The shortest distance between an atom of the substrate and one of the film.", "interface_dipole_eV": "How far joining raises the film's levels against the substrate's, from where a common vacuum level puts them."}, "search": ["the learned potential PET-MAD, with D3's dispersion, relaxed 32 placings, and has a work of separation of 0.77 J/m² for this one", "ZnP₂ ends, before relaxing and in one cell of its face, in ZnP, P₂ at 1.4 Å, ZnP at 2.7 Å", "CaMoO₄ ends, before relaxing and in one cell of its face, in O₂, CaMo at 1.0 Å, O₂ at 1.9 Å, O₂ at 2.8 Å"], "other_endings": [], "bonding": "shortest distance across 2.11 Å (O–Zn, the film's atom first); contacts within 1.17 times their covalent radii and 0.7 Å of both atoms' shortest: O–Zn 3.9 per nm² at 2.11 Å, Ca–P 3.9 per nm² at 3.06 Å", "structure": {"cell_A": [[5.037, 0.0, 0.0], [0.0, 5.037, 0.0], [0.0, 0.0, 51.2]], "symbols": "Zn P P P P Zn Zn P P P P Zn Zn P P P P Zn Zn P P P P Zn O O Ca Mo O O O O Ca Mo O O O O Ca Mo O O O O Ca Mo O O O O Ca Mo O O O O Ca Mo O O O O Ca Mo O O", "substrate_atoms": 24, "positions_from_the_learned_potential_A": [[2.03, 4.4, 7.13], [3.63, 1.01, 6.72], [2.63, 2.39, 8.07], [0.03, 0.04, 8.12], [0.97, 1.59, 9.32], [4.34, 3.27, 9.46], [1.74, 0.68, 11.32], [3.43, 4.04, 11.47], [5.0, 4.94, 12.66], [2.56, 2.42, 12.7], [4.12, 1.52, 13.89], [0.77, 3.2, 14.05], [3.2, 0.77, 15.91], [1.52, 4.12, 16.06], [2.42, 2.56, 17.25], [4.94, 5.0, 17.29], [4.05, 3.42, 18.48], [0.69, 1.74, 18.64], [3.27, 4.32, 20.5], [1.6, 0.97, 20.63], [0.02, 0.06, 21.79], [2.42, 2.61, 21.91], [0.92, 3.59, 23.09], [4.33, 1.9, 23.08], [0.15, 3.61, 44.47], [2.49, 1.9, 44.48], [3.84, 0.24, 43.44], [1.32, 2.76, 43.49], [0.48, 1.49, 42.55], [2.17, 4.02, 42.56], [4.66, 3.99, 41.56], [3.03, 1.52, 41.56], [1.33, 0.24, 40.61], [3.85, 2.75, 40.59], [0.06, 1.96, 39.62], [2.6, 3.56, 39.62], [2.62, 1.05, 38.67], [0.04, 4.46, 38.67], [1.33, 2.75, 37.68], [3.85, 0.24, 37.69], [3.04, 4.04, 36.7], [4.66, 1.46, 36.69], [2.14, 1.46, 35.77], [0.52, 4.04, 35.77], [3.85, 2.75, 34.78], [1.33, 0.23, 34.78], [2.56, 4.46, 33.8], [0.1, 1.05, 33.79], [0.1, 3.57, 32.87], [2.56, 1.95, 32.86], [3.84, 0.23, 31.88], [1.33, 2.75, 31.88], [0.52, 1.52, 30.89], [2.14, 3.98, 30.89], [4.65, 4.0, 29.93], [3.05, 1.5, 29.91], [1.32, 0.24, 29.01], [3.84, 2.76, 28.97], [0.0, 1.93, 27.95], [2.61, 3.57, 27.97], [2.51, 1.02, 26.94], [0.11, 4.47, 27.06], [1.28, 2.76, 26.1], [3.84, 0.17, 26.12], [3.16, 3.91, 25.18], [4.59, 1.36, 25.01]], "relaxed_positions_A": [[2.03, 4.4, 7.13], [3.63, 1.01, 6.72], [2.63, 2.39, 8.07], [0.03, 0.04, 8.12], [0.97, 1.59, 9.32], [4.34, 3.27, 9.46], [1.74, 0.68, 11.32], [3.43, 4.04, 11.47], [5.0, 4.94, 12.66], [2.56, 2.42, 12.7], [4.12, 1.52, 13.89], [0.77, 3.2, 14.05], [3.2, 0.77, 15.91], [1.52, 4.12, 16.06], [2.42, 2.56, 17.25], [4.94, 5.0, 17.29], [4.04, 3.43, 18.49], [0.68, 1.74, 18.64], [3.26, 4.34, 20.5], [1.59, 1.0, 20.66], [0.01, 0.08, 21.81], [2.42, 2.63, 21.93], [0.93, 3.63, 23.14], [4.34, 1.93, 23.06], [0.19, 3.62, 44.45], [2.54, 1.91, 44.45], [3.89, 0.25, 43.42], [1.37, 2.77, 43.47], [0.52, 1.5, 42.53], [2.22, 4.03, 42.53], [4.7, 4.0, 41.54], [3.07, 1.53, 41.54], [1.37, 0.25, 40.59], [3.89, 2.76, 40.56], [0.1, 1.97, 39.59], [2.65, 3.57, 39.59], [2.67, 1.06, 38.65], [0.09, 4.48, 38.64], [1.37, 2.76, 37.66], [3.89, 0.25, 37.66], [3.08, 4.05, 36.67], [4.7, 1.47, 36.67], [2.18, 1.47, 35.74], [0.56, 4.05, 35.74], [3.89, 2.77, 34.76], [1.37, 0.25, 34.75], [2.6, 4.48, 33.77], [0.15, 1.06, 33.77], [0.15, 3.58, 32.84], [2.6, 1.96, 32.84], [3.89, 0.25, 31.85], [1.37, 2.77, 31.85], [0.56, 1.54, 30.87], [2.18, 3.99, 30.86], [4.7, 4.0, 29.95], [3.09, 1.52, 29.93], [1.36, 0.26, 28.95], [3.88, 2.77, 28.96], [0.03, 1.92, 27.95], [2.64, 3.57, 27.99], [2.54, 1.04, 26.97], [0.13, 4.44, 27.12], [1.32, 2.77, 26.05], [3.88, 0.18, 26.16], [3.2, 3.94, 25.21], [4.66, 1.34, 25.06]], "largest_force_eV_per_A": 0.02}, "notes_on_the_results": {"warnings": ["In the slab of CaMoO₄, the elements' potentials have shifted from the bulk's by amounts that differ by 0.35 eV, and their mean places its edges."]}, "run_times": ["structure search with the learned potential PET-MAD and D3 (66 atoms): 171 s on 16 vCPUs (AMD EPYC).", "r²SCAN+rVV10 potentials and edges of a bulk crystal in our DFT code, 2 runs (12 to 24 atoms): 6 to 7 s each on 16 vCPUs (AMD EPYC).", "HSE06 band edges of a bulk crystal in our DFT code (24 atoms): 18 s on 60 vCPUs (AMD EPYC).", "HSE06 band edges of a bulk crystal in our DFT code (12 atoms): 10 s on 16 vCPUs (AMD EPYC).", "r²SCAN+rVV10 relaxation of a slab in our DFT code, 3 runs (24 to 66 atoms): 22 to 148 s each on 16 vCPUs (AMD EPYC, Intel Xeon).", "r²SCAN+rVV10 single point of a slab in our DFT code, 3 runs (24 to 66 atoms): 10 to 32 s each on 16 vCPUs (AMD EPYC)."]}